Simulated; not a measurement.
{"material": "Cmcm VB(001) on Fdd2 TiP₂S₆(100)", "family": "metals on semiconductors and insulators", "design": {"substrate": "TiP2S6", "film": "VB", "fit": 1}, "method": "One abrupt interface between two stoichiometric slabs in vacuum, at 0 K, with the film strained to the substrate. Indices are on the axes of each space group's standard setting. Each crystal was relaxed beforehand in r²SCAN+rVV10 in VASP. The learned potential PET-MAD ranked its faces and endings, and with D3 chose the arrangement, and but for magnetic metals and some other magnets set the film's thinning and inner displacements and each slab's far face, which DFT holds as they are. r²SCAN+rVV10 in our DFT code (PAW, 480 eV, dipole correction) relaxed up to 6 Å on each side of the interface, and the same atoms of each slab alone, for up to three pairs of endings. The values are those of the pair with the highest work of separation less the cost of its two cuts, which is the potential's less what the bare slabs gain in DFT. Band edges are those of the unstrained bulk crystals in HSE06, plus any spin–orbit shift from r²SCAN in VASP, lined up by the atoms' potentials in each slab's middle, and followed to the interface along any field there.", "check_against_measurements": {"summary": "The barriers were compared with published measurements on 249 pairs, whatever face was measured and with a pair's two barriers related by its measured gap, and were 0.45 eV off for electrons and 0.53 for holes (root mean square), with the largest misses on wide gaps. Their differences between two substrates under one metal beat predicting none, though for electrons only narrowly without the gaps of over 5 eV, but those between two metals on one substrate didn't: they were 0.44 eV off against 0.38, though 70% of those measured at 0.2 eV or more had the right sign. The works were compared with those of 62 pairs, mostly from liquid drops on ceramics or glass and then raised by 28% (the median by which the solid metals' calculated surface energies exceed their liquids' measured surface tensions), and were 0.76 J/m² too high on average, most of all on nitrides, SiC and diamond, and their differences were worse than predicting none (1.04 against 0.54 J/m²). The dipole is unchecked. Where two metals' barriers were calculated to differ by 0.65 eV or more, the measured difference was typically a third of that, so a ranking of metals is the calculation's, and may not hold in real contacts. The 25 electron barriers that were calculated at 0.6 eV or less, with 1.5 eV or more for holes, were 0.5 eV too low on average. About a fifth of the library was added after this comparison: most of its magnets, ordered alloys and semimetals, every crystal of over 24 atoms, and those with Pr, Nd or a noble gas. Eleven electron barriers with those metals, seven of them Cr's, were then 0.77 eV off, or 0.43 without Cr on BN, which was 2.2 eV too low. Three more were stopped unfinished.", "properties": {"electron barrier": {"bar": "missed, with an error in a change of substrate of 0.63 eV, against a bar of 0.40 and 1.31 for predicting no change", "least_change_taken_as_resolved": "0.65 eV"}, "hole barrier": {"bar": "missed, with an error in a change of substrate of 0.80 eV, against a bar of 0.40 and 1.71 for predicting no change", "least_change_taken_as_resolved": "0.8 eV"}}, "failed": {"a barrier's change between two metals on one substrate": "an error of 0.44 eV, against a bar of 0.40 and 0.38 for predicting no change", "work of separation": "an error in a change of 1.04 J/m², against a bar of 0.45 and 0.54 for predicting no change"}}, "known_limit": "Against measurements of liquid metals on crystals with a gap, this method's works of separation did worse than predicting no change. They are those of ideal, clean faces, and can be many times the measured ones, above all on diamond, SiC and nitrides. Our DFT code often warns that a k-mesh, which is shifted off Γ, lacks the crystal's symmetry. For 107 bulk crystals with that warning, the HSE06 gaps were within 0.1 eV of VASP's. Its effect on the slabs is untested.", "warnings": ["Nothing tests how far the two crystals would react in time, or whether this interface could be grown. Other faces, endings or oxygen contents can give very different values."], "caution": "Some of these results are doubtful; see the notes after them.", "substrate": {"formula": "TiP2S6", "space_group": "Fdd2", "lattice_lengths_A": [7.633, 11.07, 21.064], "face": "(100)", "cells_in_the_ending": 1, "outer_planes_before_relaxing": "S₂, P at 1.2 Å, TiS₄ at 2.0 Å, P₂ at 3.0 Å (the cut goes through a plane of TiS₆, and leaves it partly filled, with S₂)", "on_the_relaxed_bare_face": "each element's outermost atom lies at a depth of 0.0 Å for S, 1.1 Å for P and 2.2 Å for Ti", "hse06_gap_eV": 2.33, "r2scan_rvv10_gap_without_spin_orbit_coupling_eV": 1.57, "spin_orbit_coupling_included": false, "bare_ionisation_energy_eV": 7.03, "bare_electron_affinity_eV": 4.71}, "film": {"formula": "VB", "space_group": "Cmcm", "lattice_lengths_A": [3.031, 7.999, 2.955], "face": "(001)", "cells_in_the_ending": 1, "outer_planes_before_relaxing": "VB, VB at 1.5 Å, VB at 3.0 Å", "on_the_relaxed_bare_face": "each element's outermost atom lies at a depth of 0.0 Å for B and 0.0 Å for V", "note": "The lattice lengths are the unstrained crystal's, and the bare levels the strained film's.", "bare_work_function_eV": 4.08}, "fit": "10 cells of VB(001) on 1 of TiP₂S₆(100), with [7-10] along [010], in 116.6 Å² and 250 atoms; the film is strained by −1.5% and −2.4% in the plane and +0.7% along its normal", "values": {"electron_barrier_eV": 0.65, "hole_barrier_eV": 1.68, "work_of_separation_J_per_m2": 2.15, "shortest_distance_across_A": 1.88, "interface_dipole_eV": -1.27}, "standard_errors": {}, "definitions": {"electron_barrier_eV": "The substrate's conduction edge less the Fermi level.", "hole_barrier_eV": "The Fermi level less the substrate's valence edge.", "work_of_separation_J_per_m2": "The energy to part the interface into two relaxed slabs, with the film still strained.", "shortest_distance_across_A": "The shortest distance between an atom of the substrate and one of the film.", "interface_dipole_eV": "How far joining raises the film's levels against the substrate's, from where a common vacuum level puts them."}, "search": ["the learned potential PET-MAD, with D3's dispersion, relaxed 32 placings, and has a work of separation of 2.46 J/m² for this one", "TiP₂S₆ ends, before relaxing and in one cell of its face, in S₂, P at 1.2 Å, TiS₄ at 2.0 Å, P₂ at 3.0 Å (the cut goes through a plane of TiS₆, and leaves it partly filled, with S₂)", "VB ends, before relaxing and in one cell of its face, in VB, VB at 1.5 Å, VB at 3.0 Å"], "other_endings": [], "bonding": "shortest distance across 1.88 Å (B–S, the film's atom first); contacts within 1.17 times their covalent radii and 0.7 Å of both atoms' shortest: B–S 5.1 per nm² at 1.88–2.02 Å, B–P 2.6 per nm² at 1.92–2.18 Å, V–P 5.1 per nm² at 2.24–2.60 Å, V–S 15.4 per nm² at 2.29–2.61 Å, B–Ti 1.7 per nm² at 2.34–2.39 Å, V–Ti 2.6 per nm² at 2.83–2.93 Å", "structure": {"cell_A": [[11.07, 0.0, 0.0], [-5.535, 10.532, 0.0], [0.0, 0.0, 44.8]], "symbols": "S S P S S Ti S S P P S S S Ti S S S P P S S S Ti S S S P P S S S Ti S S S P P S S S Ti S S S P P S S S Ti S S S P P S S S Ti S S S P P S S S Ti S S S P P S S S Ti S S S P P S S Ti S S P S S V B V B V B V B V B V B V B V B V B V B V B V B V B V B V B V B V B V B V B V B V B V B V B V B V B V B V B V B V B V B V B V B V B V B V B V B V B V B V B V B V B V B V B V B V B V B V B V B V B V B V B V B V B V B V B V B V B V B V B V B V B V B V B V B V B V B V B V B V B V B V B V B V B V B V B V B V B V B V B V B", "substrate_atoms": 90, "positions_from_the_learned_potential_A": [[7.41, 0.26, 6.85], [8.14, 3.62, 7.12], [7.43, 1.81, 7.95], [5.14, 5.65, 8.38], [5.78, 2.41, 9.0], [7.09, 4.41, 9.01], [-0.29, 1.65, 8.87], [5.67, 8.95, 8.73], [8.92, 1.78, 9.64], [5.96, 7.12, 9.49], [8.62, 3.55, 10.64], [2.42, 0.29, 10.43], [-3.23, 6.52, 9.95], [11.05, 0.0, 10.62], [2.9, 7.03, 10.84], [8.65, 0.18, 10.83], [2.54, 3.62, 10.75], [4.83, 7.13, 11.41], [2.09, 1.85, 11.65], [5.47, 8.81, 12.35], [0.33, 5.54, 12.4], [0.23, 1.64, 12.42], [2.75, 5.27, 12.52], [5.33, 1.66, 12.65], [5.2, 5.48, 12.5], [0.22, 8.88, 12.68], [3.46, 1.86, 13.38], [0.7, 7.12, 13.59], [3.02, 3.61, 14.3], [7.96, 0.27, 14.32], [2.56, 6.91, 14.34], [5.54, 0.01, 14.44], [-2.56, 6.91, 14.54], [3.11, 0.27, 14.56], [8.05, 3.61, 14.58], [-0.7, 7.12, 15.29], [7.61, 1.86, 15.5], [-0.25, 8.88, 16.21], [5.88, 5.54, 16.23], [5.75, 1.64, 16.25], [-2.77, 5.27, 16.35], [-0.21, 1.64, 16.45], [-0.34, 5.54, 16.47], [5.79, 8.88, 16.49], [9.0, 1.86, 17.2], [6.23, 7.12, 17.41], [8.56, 3.61, 18.12], [2.43, 0.27, 18.13], [-2.98, 6.91, 18.16], [0.0, 0.01, 18.26], [2.98, 6.91, 18.36], [8.64, 0.27, 18.38], [2.51, 3.61, 18.4], [4.84, 7.12, 19.11], [2.07, 1.86, 19.31], [5.28, 8.88, 20.02], [0.34, 5.54, 20.04], [0.21, 1.64, 20.07], [2.77, 5.27, 20.17], [5.32, 1.64, 20.27], [5.19, 5.54, 20.29], [0.25, 8.88, 20.31], [3.46, 1.86, 21.02], [0.67, 7.13, 21.19], [2.96, 3.6, 21.94], [2.36, 9.93, 23.1], [2.5, 6.9, 21.99], [-0.12, 10.43, 22.17], [-2.63, 6.44, 21.85], [3.06, 0.28, 22.22], [8.49, 2.65, 22.4], [-0.87, 6.96, 22.72], [7.73, 1.32, 23.78], [-0.92, 8.71, 23.74], [6.05, 4.66, 23.49], [5.66, 1.49, 23.93], [8.46, 4.75, 23.54], [10.54, 0.17, 25.06], [-0.28, 5.36, 23.79], [4.74, 7.66, 24.05], [9.04, 1.35, 25.8], [5.78, 6.13, 24.93], [-1.66, 3.54, 25.64], [-3.13, 6.32, 25.26], [3.23, 9.0, 25.73], [1.4, 7.38, 25.63], [0.5, 10.17, 26.6], [3.17, 4.79, 26.51], [6.11, 8.09, 26.71], [6.13, 3.65, 26.59], [-2.26, 6.96, 37.95], [-1.42, 9.2, 37.93], [-0.3, 7.99, 36.53], [-1.09, 5.88, 36.49], [-2.24, 7.01, 35.0], [-1.44, 9.14, 35.01], [-0.29, 7.99, 33.52], [-1.09, 5.86, 33.52], [-2.24, 7.01, 32.04], [-1.44, 9.13, 32.04], [-0.28, 7.99, 30.55], [-1.09, 5.86, 30.56], [-2.23, 7.02, 29.05], [-1.42, 9.1, 29.06], [-0.21, 7.99, 27.48], [-1.08, 5.88, 27.68], [0.51, 5.91, 37.95], [1.35, 8.14, 37.93], [2.47, 6.93, 36.53], [1.68, 4.83, 36.49], [0.53, 5.96, 35.0], [1.32, 8.09, 35.01], [2.47, 6.94, 33.52], [1.68, 4.81, 33.52], [0.53, 5.95, 32.04], [1.33, 8.08, 32.04], [2.48, 6.94, 30.54], [1.67, 4.8, 30.55], [0.53, 5.96, 29.05], [1.33, 8.07, 29.04], [2.5, 6.93, 27.55], [1.61, 4.75, 27.63], [0.51, 1.7, 37.95], [1.35, 3.93, 37.93], [2.47, 2.72, 36.53], [1.68, 0.61, 36.49], [0.53, 1.74, 35.0], [1.32, 3.88, 35.01], [2.47, 2.72, 33.52], [1.68, 0.59, 33.52], [0.53, 1.74, 32.04], [1.32, 3.87, 32.04], [2.47, 2.73, 30.56], [1.67, 0.59, 30.57], [0.52, 1.75, 29.05], [1.31, 3.85, 29.06], [2.45, 2.71, 27.63], [1.69, 0.59, 27.68], [3.28, 4.86, 37.95], [4.11, 7.09, 37.93], [5.24, 5.88, 36.53], [4.45, 3.77, 36.49], [3.29, 4.9, 35.0], [4.09, 7.04, 35.01], [5.24, 5.88, 33.52], [4.44, 3.75, 33.52], [3.29, 4.9, 32.03], [4.09, 7.03, 32.04], [5.24, 5.89, 30.55], [4.44, 3.75, 30.56], [3.3, 4.89, 29.07], [4.11, 7.02, 29.03], [5.28, 5.88, 27.45], [4.38, 3.67, 27.6], [3.28, 0.64, 37.95], [4.11, 2.88, 37.93], [5.24, 1.67, 36.53], [-1.09, 10.09, 36.49], [3.29, 0.69, 35.0], [4.09, 2.82, 35.01], [5.24, 1.67, 33.52], [-1.09, 10.07, 33.52], [3.3, 0.69, 32.04], [4.09, 2.82, 32.04], [5.24, 1.67, 30.57], [-1.09, 10.06, 30.56], [3.31, 0.69, 29.06], [4.09, 2.8, 29.07], [5.28, 1.64, 27.64], [-1.16, 10.03, 27.64], [6.04, 8.02, 37.95], [-4.19, 10.25, 37.93], [-3.06, 9.04, 36.53], [7.22, 6.93, 36.49], [6.06, 8.06, 35.0], [-4.21, 10.2, 35.01], [-3.06, 9.04, 33.52], [7.21, 6.91, 33.52], [6.06, 8.06, 32.04], [-4.21, 10.19, 32.04], [-3.06, 9.04, 30.56], [7.21, 6.9, 30.56], [6.06, 8.07, 29.1], [-4.22, 10.19, 29.09], [-3.06, 9.12, 27.61], [7.27, 6.91, 27.7], [6.04, 3.8, 37.95], [6.88, 6.04, 37.93], [8.01, 4.83, 36.53], [7.22, 2.72, 36.49], [6.06, 3.85, 35.0], [6.86, 5.98, 35.01], [8.01, 4.83, 33.52], [7.21, 2.7, 33.52], [6.06, 3.85, 32.04], [6.86, 5.98, 32.04], [8.0, 4.84, 30.54], [7.2, 2.7, 30.58], [6.06, 3.86, 29.08], [6.85, 5.97, 29.06], [8.09, 4.89, 27.38], [7.26, 2.65, 27.71], [0.51, 10.12, 37.95], [6.88, 1.83, 37.93], [8.01, 0.61, 36.53], [1.68, 9.04, 36.49], [0.53, 10.17, 35.0], [6.86, 1.77, 35.01], [8.01, 0.62, 33.52], [1.68, 9.02, 33.52], [0.53, 10.17, 32.04], [6.86, 1.77, 32.05], [8.01, 0.62, 30.57], [1.68, 9.01, 30.56], [0.52, 10.16, 29.1], [6.85, 1.77, 29.12], [8.0, 0.63, 27.64], [1.74, 9.04, 27.67], [8.81, 2.75, 37.95], [-1.42, 4.99, 37.93], [-0.3, 3.77, 36.53], [9.98, 1.67, 36.49], [8.83, 2.8, 35.0], [-1.44, 4.93, 35.01], [-0.29, 3.78, 33.52], [9.98, 1.65, 33.52], [8.83, 2.8, 32.05], [-1.45, 4.93, 32.04], [-0.3, 3.78, 30.55], [9.98, 1.64, 30.57], [8.83, 2.82, 29.11], [-1.47, 4.93, 29.06], [-0.36, 3.83, 27.57], [9.93, 1.65, 27.72], [3.28, 9.07, 37.95], [9.65, 0.77, 37.93], [5.24, 10.09, 36.53], [4.45, 7.99, 36.49], [3.29, 9.12, 35.0], [9.63, 0.72, 35.01], [5.24, 10.1, 33.52], [4.44, 7.97, 33.52], [3.3, 9.11, 32.04], [9.63, 0.71, 32.05], [5.24, 10.09, 30.56], [4.44, 7.96, 30.55], [3.31, 9.12, 29.06], [9.62, 0.7, 29.09], [5.27, 10.2, 27.5], [4.36, 8.0, 27.57]], "relaxed_positions_A": [[7.41, 0.26, 6.85], [8.14, 3.62, 7.12], [7.43, 1.81, 7.95], [5.14, 5.65, 8.38], [5.78, 2.41, 9.0], [7.09, 4.41, 9.01], [-0.29, 1.65, 8.87], [5.67, 8.95, 8.73], [8.92, 1.78, 9.64], [5.96, 7.12, 9.49], [8.62, 3.55, 10.64], [2.42, 0.29, 10.43], [-3.23, 6.52, 9.95], [11.05, 0.0, 10.62], [2.9, 7.03, 10.84], [8.65, 0.18, 10.83], [2.54, 3.62, 10.75], [4.83, 7.13, 11.41], [2.09, 1.85, 11.65], [5.47, 8.81, 12.35], [0.33, 5.54, 12.4], [0.23, 1.64, 12.42], [2.75, 5.27, 12.52], [5.33, 1.66, 12.65], [5.2, 5.48, 12.5], [0.22, 8.88, 12.68], [3.46, 1.86, 13.38], [0.7, 7.12, 13.59], [3.02, 3.61, 14.3], [7.96, 0.27, 14.32], [2.56, 6.91, 14.34], [5.54, 0.01, 14.44], [-2.56, 6.91, 14.54], [3.11, 0.27, 14.56], [8.05, 3.61, 14.58], [-0.7, 7.12, 15.29], [7.61, 1.86, 15.5], [-0.25, 8.88, 16.21], [5.88, 5.54, 16.23], [5.75, 1.64, 16.25], [-2.77, 5.27, 16.35], [-0.21, 1.64, 16.45], [-0.34, 5.54, 16.47], [5.79, 8.88, 16.49], [9.0, 1.86, 17.2], [6.23, 7.12, 17.41], [8.56, 3.61, 18.12], [2.43, 0.27, 18.13], [-2.98, 6.91, 18.16], [0.0, 0.01, 18.26], [2.98, 6.91, 18.36], [8.64, 0.27, 18.38], [2.51, 3.61, 18.4], [4.84, 7.12, 19.11], [2.07, 1.86, 19.31], [5.28, 8.88, 20.02], [0.34, 5.54, 20.04], [0.21, 1.64, 20.07], [2.77, 5.27, 20.17], [5.32, 1.64, 20.27], [5.19, 5.54, 20.29], [0.25, 8.88, 20.31], [3.46, 1.86, 21.02], [0.67, 7.13, 21.19], [2.97, 3.61, 21.93], [2.33, 9.96, 23.01], [2.51, 6.88, 21.99], [-0.08, 10.45, 22.16], [-2.62, 6.45, 21.88], [3.08, 0.28, 22.22], [8.47, 2.67, 22.37], [-0.85, 6.95, 22.75], [7.73, 1.33, 23.74], [-0.87, 8.72, 23.74], [6.05, 4.65, 23.52], [5.66, 1.51, 23.93], [8.46, 4.74, 23.57], [10.51, 0.18, 25.1], [-0.26, 5.35, 23.8], [4.75, 7.66, 24.06], [8.97, 1.38, 25.78], [5.76, 6.13, 24.94], [-1.66, 3.55, 25.63], [-3.12, 6.3, 25.31], [3.22, 9.01, 25.82], [1.42, 7.4, 25.62], [0.47, 10.18, 26.63], [3.16, 4.79, 26.52], [6.11, 8.1, 26.73], [6.14, 3.68, 26.61], [-2.26, 6.96, 38.0], [-1.43, 9.2, 37.98], [-0.3, 7.99, 36.57], [-1.09, 5.88, 36.54], [-2.25, 7.01, 35.05], [-1.45, 9.15, 35.06], [-0.3, 7.99, 33.57], [-1.1, 5.86, 33.57], [-2.24, 7.01, 32.07], [-1.44, 9.14, 32.09], [-0.29, 8.0, 30.58], [-1.1, 5.86, 30.59], [-2.23, 7.03, 29.09], [-1.44, 9.12, 29.1], [-0.22, 8.01, 27.52], [-1.08, 5.9, 27.69], [0.5, 5.91, 38.0], [1.34, 8.15, 37.98], [2.47, 6.94, 36.57], [1.68, 4.83, 36.54], [0.52, 5.96, 35.05], [1.32, 8.09, 35.06], [2.47, 6.94, 33.57], [1.67, 4.81, 33.57], [0.53, 5.96, 32.07], [1.32, 8.09, 32.08], [2.48, 6.94, 30.58], [1.68, 4.81, 30.59], [0.52, 5.95, 29.06], [1.33, 8.07, 29.08], [2.48, 6.93, 27.59], [1.6, 4.75, 27.64], [0.5, 1.7, 38.0], [1.34, 3.93, 37.98], [2.47, 2.72, 36.57], [1.68, 0.62, 36.54], [0.52, 1.75, 35.05], [1.32, 3.88, 35.06], [2.47, 2.73, 33.57], [1.67, 0.6, 33.57], [0.52, 1.75, 32.08], [1.32, 3.88, 32.08], [2.47, 2.73, 30.6], [1.67, 0.6, 30.61], [0.51, 1.77, 29.08], [1.31, 3.86, 29.1], [2.47, 2.71, 27.67], [1.66, 0.6, 27.71], [3.27, 4.86, 38.0], [4.11, 7.09, 37.98], [5.23, 5.88, 36.57], [4.44, 3.78, 36.54], [3.29, 4.91, 35.05], [4.09, 7.04, 35.06], [5.24, 5.88, 33.57], [4.44, 3.76, 33.57], [3.29, 4.9, 32.07], [4.09, 7.04, 32.08], [5.24, 5.89, 30.59], [4.44, 3.75, 30.59], [3.29, 4.89, 29.09], [4.1, 7.03, 29.06], [5.27, 5.88, 27.49], [4.4, 3.69, 27.62], [3.27, 0.65, 38.0], [4.11, 2.88, 37.98], [5.23, 1.67, 36.57], [-1.09, 10.09, 36.54], [3.29, 0.69, 35.05], [4.09, 2.83, 35.06], [5.24, 1.67, 33.57], [-1.1, 10.07, 33.57], [3.29, 0.69, 32.07], [4.09, 2.83, 32.09], [5.24, 1.67, 30.6], [-1.1, 10.07, 30.6], [3.29, 0.7, 29.08], [4.09, 2.8, 29.11], [5.28, 1.66, 27.68], [-1.16, 10.06, 27.65], [6.04, 8.02, 38.0], [-4.19, 10.25, 37.98], [-3.07, 9.04, 36.57], [7.21, 6.93, 36.54], [6.06, 8.06, 35.05], [-4.22, 10.2, 35.06], [-3.07, 9.04, 33.57], [7.21, 6.92, 33.57], [6.06, 8.06, 32.08], [-4.22, 10.2, 32.09], [-3.06, 9.05, 30.59], [7.2, 6.91, 30.6], [6.05, 8.09, 29.14], [-4.24, 10.21, 29.13], [-3.08, 9.11, 27.67], [7.27, 6.93, 27.72], [6.04, 3.81, 38.0], [6.88, 6.04, 37.98], [8.0, 4.83, 36.57], [7.21, 2.72, 36.54], [6.06, 3.85, 35.05], [6.85, 5.99, 35.06], [8.0, 4.83, 33.57], [7.21, 2.7, 33.57], [6.05, 3.85, 32.08], [6.85, 5.98, 32.08], [8.0, 4.84, 30.57], [7.2, 2.71, 30.62], [6.06, 3.87, 29.1], [6.85, 5.98, 29.09], [8.07, 4.91, 27.4], [7.28, 2.66, 27.7], [0.5, 10.12, 38.0], [6.88, 1.83, 37.98], [8.0, 0.62, 36.57], [1.68, 9.04, 36.54], [0.52, 10.17, 35.05], [6.85, 1.77, 35.06], [8.0, 0.62, 33.57], [1.67, 9.02, 33.57], [0.52, 10.17, 32.08], [6.85, 1.77, 32.09], [8.01, 0.63, 30.61], [1.68, 9.02, 30.6], [0.51, 10.17, 29.12], [6.86, 1.77, 29.14], [8.02, 0.63, 27.66], [1.74, 9.03, 27.69], [8.81, 2.75, 38.0], [-1.43, 4.99, 37.98], [-0.3, 3.78, 36.57], [9.98, 1.67, 36.54], [8.82, 2.8, 35.05], [-1.45, 4.93, 35.06], [-0.3, 3.78, 33.57], [9.97, 1.65, 33.57], [8.82, 2.8, 32.09], [-1.45, 4.94, 32.08], [-0.3, 3.79, 30.58], [9.98, 1.65, 30.61], [8.83, 2.83, 29.15], [-1.48, 4.94, 29.08], [-0.36, 3.82, 27.61], [9.92, 1.69, 27.72], [3.27, 9.07, 38.0], [9.64, 0.77, 37.98], [5.23, 10.09, 36.57], [4.44, 7.99, 36.54], [3.29, 9.12, 35.05], [9.62, 0.72, 35.06], [5.24, 10.1, 33.57], [4.44, 7.97, 33.57], [3.29, 9.12, 32.08], [9.62, 0.72, 32.09], [5.23, 10.1, 30.6], [4.44, 7.96, 30.59], [3.31, 9.14, 29.09], [9.62, 0.72, 29.12], [5.26, 10.19, 27.55], [4.36, 8.0, 27.59]], "largest_force_eV_per_A": 0.082}, "notes_on_the_results": {"warnings": ["TiP₂S₆'s bare levels, and so the dipole, are those of its partly filled plane, and may be far from a real surface's. So may the line-up, where the crystals hardly bond.", "The joined cell has rearranged, moving an atom of P in TiP₂S₆ by 2.9 Å, and another search could end elsewhere.", "The crystals have begun to react or mix, and the values include that. These atoms have lost at least half of their shortest bonds to their own crystal, and are bonded to the other: 1 S of TiP₂S₆ (from P to V), 3 S of TiP₂S₆ (from P to B) and 1 P of TiP₂S₆ (from S to B).", "Alone, the slab of TiP₂S₆ has rearranged, moving an atom of Ti by 1.5 Å. Its bare levels are that slab's, and the work is measured against it."]}, "run_times": ["structure search with the learned potential PET-MAD and D3 (250 atoms): 706 s on 16 vCPUs (Intel Xeon).", "r²SCAN+rVV10 potentials and edges of a bulk crystal in our DFT code (18 atoms): 48 s on 16 vCPUs (Intel Xeon).", "HSE06 band edges of a bulk crystal in our DFT code (18 atoms): 22 s on 16 vCPUs (AMD EPYC).", "r²SCAN+rVV10 relaxation of a slab in our DFT code, 3 runs (90 to 250 atoms): 76 to 1,095 s each on 16 vCPUs (AMD EPYC, Intel Xeon).", "r²SCAN+rVV10 single point of a slab in our DFT code (250 atoms): 645 s on 60 vCPUs (Intel Xeon).", "r²SCAN+rVV10 single point of a slab in our DFT code, 2 runs (90 to 160 atoms): 98 to 182 s each on 16 vCPUs (Intel Xeon)."]}